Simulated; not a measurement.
{"formula": "Sr(AsF6)(BF4)", "space_group": "Pnma", "property": "orbital make-up of the electronic states", "method": {"name": "r²SCAN, with Löwdin's projections of the states", "program": "our DFT code", "known_error": "In our tests on 61 crystals, our DFT code and VASP agreed within 0.05 eV on a centre and 1 point on a share nine times in ten, but another choice of orbitals often changes a share by 10 to 60% of itself, and typically moves a centre by 0.1 eV, or by 0.3 for an early metal's d and 0.7 for a metal's p."}, "notes": ["Our DFT code projects the states on free atoms' orbitals, made orthogonal by Löwdin's method, and our own script averages over energy, so counts and shares are approximate.", "A shell's centre is the mean energy of the middle 80% of its filled states, over all its element's atoms, and its marks are the means around their 10% and 90% points. Its count includes its share of the bonds, so a formally empty shell has one too.", "What a shell has below the lowest energy that is counted, as in the 2s bands of N, O and F, is left out, so its count can be short.", "Energies are from the valence-band top, and states are counted down to −12 eV, or −17 for As 4s. A shell may have gaps between its marks, so its centre is a mean and needn't be a level. Weight in a distant band can pull a mark far out, and the centre too.", "The shares of the highest filled and the lowest empty state are means over any states that are degenerate with them. Those within 0.3 eV can differ, since a flatter band nearby can outweigh that state.", "The rest of the states lies in shells that aren't named, such as most elements' outer s, or in no orbital, as between the atoms. Most metals' empty p shells aren't projected on, so their neighbours' counts and shares take in part of that weight.", "The empty d shell of Sr is projected on for the shares, and not for the counts.", "The d shell of Sr is wide enough to take in part of the neighbours' states, so its weight in the filled states can be too high.", "The remaining notes are on the crystal's structure and ground state.", "The gap of a halide in r²SCAN is typically 25 to 35% too narrow, by our tests."], "structure": {"cell": {"a": 10.193, "b": 6.051, "c": 11.498}, "sites": [["Sr", "4c", 0.2354, 0.25, 0.1131], ["B", "4c", 0.3616, 0.25, 0.4288], ["As", "4c", 0.4819, 0.25, 0.8043], ["F", "4c", -0.0016, 0.25, 0.0688], ["F", "4c", 0.0781, 0.25, 0.8174], ["F", "4c", 0.3198, 0.25, 0.3129], ["F", "4c", 0.386, 0.25, 0.9293], ["F", "8d", 0.0799, 0.0454, 0.6326], ["F", "8d", 0.1193, 0.5463, 0.245], ["F", "8d", 0.1868, 0.5627, 0.9854]], "relaxed_in": "r²SCAN", "starting_structure": "a guess, made by putting other elements into another crystal's structure, and relaxing or resizing it with learned potentials"}, "values": {"filled_shells": {"B 2p": {"electrons_per_atom": 0.8, "centre_eV": -4.22, "lower_mark_eV": -4.4, "upper_mark_eV": -3.2}, "As 4s": {"electrons_per_atom": 0.6, "centre_eV": -8.7, "lower_mark_eV": -8.8, "upper_mark_eV": -8.6}, "As 4p": {"electrons_per_atom": 0.9, "centre_eV": -4.95, "lower_mark_eV": -5.1, "upper_mark_eV": -4.1}, "F 2p": {"electrons_per_atom": 5.6, "centre_eV": -1.97, "lower_mark_eV": -4.9, "upper_mark_eV": -0.4}}, "shares_within_0.3_eV_of_the_valence_band_top_percent": {"F 2p": 99}, "shares_within_0.3_eV_of_the_conduction_band_bottom_percent": {"As 4s": 42, "F 2p": 35, "Sr 4d": 4, "the rest": 20}, "shares_of_the_highest_filled_state_percent": {"F 2p": 100}, "shares_of_the_lowest_empty_state_percent": {"As 4s": 39, "F 2p": 31, "Sr 4d": 2, "the rest": 28}}, "ground_state": {"method": "r²SCAN", "program": "our DFT code", "energy_above_hull_meV_per_atom": 0, "magnetic_order": "none"}, "run_times": {"this_property": ["Our DFT code, r²SCAN single point with density of states, 2 runs (52 atoms, 36 k-points, 270-point k-mesh for the density of states): 99 s to 2.1 min each on 16 vCPUs (AMD EPYC).", "Of these, the runs added for the analysis of the shells (methods run: r²SCAN) used 34 vCPU-minutes.", "Of these, the runs added for the analysis of the band edges (methods run: r²SCAN) used 26 vCPU-minutes.", "A calculation may also rest on runs that weren't added for it."]}}